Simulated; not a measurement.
{"series": "Local modes of N on a site of C paired with another defect, in diamond", "what_changes": "the partner, with the pair's charge", "about": "These values are gathered from the members' own records, and the series may have further members that aren't given here. A pair of members is compared in the methods that have both. The methods disagree on it if two put it in opposite orders, each by more than any stated margin, and it's otherwise too close to tell if one is within that margin. Signs are counted likewise. A percentage is null where the mean size is within the margin. Agreement between methods doesn't show that they're right.", "quantities": [{"quantity": "the harmonic wavenumber of the highest local vibrational mode of the defect's light atoms and their neighbours, in cm⁻¹", "methods_and_checks": ["Plane-wave PAW DFT in VASP, by finite displacements, in cells of 64 to 224 sites. Each method relaxes the defect itself, on one fixed lattice. A mode counts as local only outside the host's phonon bands, so a defect with none may still vibrate faster than one whose mode lies in a gap between them. Another method's value is for the mode that is highest in r²SCAN, though it may not be that method's own highest. It's r²SCAN's value times their ratio, which may be from a smaller cell or fewer k-points. A small v is a vacancy. For modes of heavier atoms, r²SCAN passed a check against 45 measured lines in semiconductors, with none in an oxide. It found no mode for one. Its harmonic values of the rest were 2.0% off on average and 9% at worst, and its changes between defects in one host were 8% off, with the right sign in 269 of the 270 that were over 3%. HSE06 was about 2% off, and PBEsol and RPBE 3 to 4% too low."], "members": [{"member": "N_C–v_C(+1)", "note": "In r²SCAN no such mode was found."}, {"member": "N_C–v_C(-1)", "note": "In r²SCAN no such mode was found."}, {"member": "N_C–v_C(-2)", "note": "In r²SCAN no such mode was found."}, {"member": "N_C–N_C(+1)", "note": "In r²SCAN no such mode was found."}, {"member": "N_C–N_C(0)", "note": "In r²SCAN no such mode was found."}, {"member": "N_C–O_C(+1)", "note": "In r²SCAN no such mode was found."}, {"member": "N_C–O_C(-1)", "note": "In r²SCAN no such mode was found."}, {"member": "N_C–O_C(0)", "note": "In r²SCAN no such mode was found."}, {"member": "Mg_C–N_C(+1)", "note": "In r²SCAN no such mode was found."}, {"member": "Mg_C–N_C(-1)", "note": "In r²SCAN no such mode was found."}, {"member": "Mg_C–N_C(0)", "note": "In r²SCAN no such mode was found."}, {"member": "Al_C–N_C(-1)", "note": "In r²SCAN no such mode was found."}, {"member": "Al_C–N_C(-2)", "note": "In r²SCAN it lies 10% above the host's phonon bands. The light atom with the largest share is N (52%), which is nearest to C at 1.36 Å and C at 1.36 Å.", "r²SCAN": 1484.0, "HSE06": 1511.0, "PBEsol": 1479.0, "RPBE": 1475.0}, {"member": "N_C–Si_C(-1)", "note": "In r²SCAN it lies 6% above the host's phonon bands. The light atom with the largest share is N (47%), which is nearest to C at 1.38 Å and C at 1.38 Å.", "r²SCAN": 1434.0, "HSE06": 1476.0, "PBEsol": 1443.0, "RPBE": 1441.0}, {"member": "N_C–Si_C(0)", "note": "In r²SCAN no such mode was found."}, {"member": "N_C–S_C(+1)", "note": "In r²SCAN no such mode was found."}, {"member": "Ge_C–N_C(-1)", "note": "In r²SCAN it lies 8% above the host's phonon bands. The light atom with the largest share is N (50%), which is nearest to C at 1.37 Å and C at 1.37 Å.", "r²SCAN": 1455.0, "HSE06": 1491.0, "PBEsol": 1450.0, "RPBE": 1450.0}, {"member": "Ge_C–N_C(0)", "note": "In r²SCAN no such mode was found."}, {"member": "As_C–N_C(+1)", "note": "In r²SCAN no such mode was found."}, {"member": "As_C–N_C(0)", "note": "In r²SCAN it lies 9% above the host's phonon bands. The light atom with the largest share is N (50%), which is nearest to C at 1.37 Å and C at 1.38 Å.", "r²SCAN": 1469.0, "HSE06": 1499.0, "PBEsol": 1473.0, "RPBE": 1468.0}, {"member": "N_C–Sn_C(-1)", "note": "In r²SCAN it lies 17% above the host's phonon bands. The light atom with the largest share is N (56%), which is nearest to C at 1.34 Å and C at 1.35 Å.", "r²SCAN": 1578.0, "HSE06": 1599.0, "PBEsol": 1570.0, "RPBE": 1564.0}, {"member": "N_C–Sn_C(0)", "note": "In r²SCAN no such mode was found."}], "agreement": {"margin": 10.0, "all methods": {"on_each_member's_sign": {"agree": 5, "disagree": 0}, "on_each_pair's_order": {"agree": 7, "disagree": 0, "too_close_to_tell": 3}}, "HSE06 against r²SCAN": {"on_each_member's_sign": {"agree": 5, "disagree": 0}, "on_each_pair's_order": {"agree": 9, "disagree": 0, "too_close_to_tell": 1}, "mean_difference": 31.2, "mean_absolute_difference_as_percent_of_the_mean_size": 2.1, "mean_absolute_difference_in_changes_between_members_as_percent_of_their_mean_size": 16.1}, "PBEsol against r²SCAN": {"on_each_member's_sign": {"agree": 5, "disagree": 0}, "on_each_pair's_order": {"agree": 8, "disagree": 0, "too_close_to_tell": 2}, "mean_difference": -1.0, "mean_absolute_difference_as_percent_of_the_mean_size": 0.4, "mean_absolute_difference_in_changes_between_members_as_percent_of_their_mean_size": 13.6}, "RPBE against r²SCAN": {"on_each_member's_sign": {"agree": 5, "disagree": 0}, "on_each_pair's_order": {"agree": 8, "disagree": 0, "too_close_to_tell": 2}, "mean_difference": -4.4, "mean_absolute_difference_as_percent_of_the_mean_size": 0.5, "mean_absolute_difference_in_changes_between_members_as_percent_of_their_mean_size": 15.8}}}]}